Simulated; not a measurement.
{"property": "how strain changes a point defect's energies", "host": "SiGe ordered as zinc blende", "formula": "SiGe", "defect": "Hg on a site of Si", "symbol": "Hg_Si", "method": "Plane-wave PAW DFT, in a supercell of 256 sites with one k-point away from Γ, Gaussian smearing of 0.01 eV and no symmetry, at 0 K and without vibrations, dispersion or spin–orbit coupling. Each charge starts from its own lowest site, structure and spin, which a search of many sites, rebonded shapes and random moves had found in r²SCAN and HSE06, without strain. Other low shapes or spins were tried again here, and any that came lower was taken. HSE06 relaxed the atoms to 0.005 eV/Å without strain, and to 0.01 at each strain of the series. DD-r²SCAN and r²SCAN each moved the atoms again, without strain. Each method has its own lattice and elastic constants, and its cutoff's middle is 390 eV in HSE06, 450 eV in DD-r²SCAN and 450 eV in r²SCAN. DD-r²SCAN is a dielectric-dependent global hybrid on r²SCAN, whose 7.7% of exact exchange is the inverse of r²SCAN's optical permittivity. G₀W₀ gives only the slope of the host's gap, on r²SCAN's orbitals and lattice and among 6×6×6 k-points. Each relaxed cell was searched for lower electronic states, with an open shell's net spin held. A strained one starts from the unstrained structure and magnetic order, so another form may come lower under strain. Dipoles come from the stress less the perfect supercell's, averaged over the defect's own symmetry. Charged formation energies have Kumagai and Oba's correction, with r²SCAN's static permittivity and its slope in the strain. Their dipoles take the band edge's own slope, in place of the program's estimated offset.", "known_error": "Against measurements, and as a share of their mean size, HSE06 missed the volumes of 12 dopants in Si, Ge, GaAs and diamond by 20% on average, the pressure shifts of 16 levels in Si, Ge, GaAs and InP by 19%, and the traceless dipoles of 6 defects in Si and diamond by 26%, with every clear sign right. Most of those levels' shifts are largely the band's own. No other host was checked, and so no oxide or nitride.", "definitions": "Strain and stress are positive in tension. The conventional cell's a lies along x and its b in the plane of x and y, and tensors are listed as xx, yy, zz, yz, xz and xy. The elastic dipole is minus the formation energy's slope in the strain, with the atoms' chemical potentials fixed. The relaxation volume is that energy's slope in the pressure, where 1 Å³ is 6.24 meV/GPa. It's the crystal's change of volume at a fixed number of sites. An atom's listed neighbours are only its nearest, and may leave out bonds that are over about a tenth longer. A charged defect's values depend on where its electrons go, and have the Fermi level tied to the valence band's top unless they name the conduction band. Where a strain splits either edge, dipoles and slopes take its mean, while the series takes the highest valence state and the lowest conduction one. Under biaxial strain the crystal is a film on the named plane with a free face, and under uniaxial stress a bar along the named direction with free sides, both by linear elasticity. Planes or directions that are alike in HSE06 are listed apart where another method tells them apart. They may be alike only by chance. Otherwise that method's state has less symmetry, or a slight distortion was averaged away in HSE06, and then which of them is singled out is arbitrary. Slopes are for the printed orientation under each equivalent plane or direction. The series takes at each sign the one that lowers the energy most, as if the defect could turn. Each charge is oriented and turned by itself, so the difference of two charges' printed slopes needn't be a level's.", "notes": ["At the charge 0: Another spin lay close in the search, so the spin is uncertain.", "By the search it can also take the charge +1, at which it wasn't strained.", "In r²SCAN the dipole of the charge 0 has other axes than in HSE06, so that state has turned or taken another distortion.", "At a biaxial strain of +1% in HSE06, the charge 0 may have changed its form, as its energy is 19 meV lower than the stresses account for.", "At a uniaxial strain of +1% in HSE06, the charge 0 may have changed its form, as its energy is 16 meV lower than the stresses account for."], "host_crystal": {"space_group": "F-43m", "a_b_c_Å": {"HSE06": [5.551, 5.551, 5.551], "DD-r²SCAN": [5.539, 5.539, 5.539], "r²SCAN": [5.547, 5.547, 5.547]}, "volume_per_atom_Å3": {"HSE06": 21.38, "DD-r²SCAN": 21.24, "r²SCAN": 21.33}, "bulk_modulus_GPa": {"HSE06": 85, "DD-r²SCAN": 87, "r²SCAN": 84}, "elastic_constants_in_HSE06_GPa": {"C11": 150, "C12": 53, "C44": 76}, "band_gap_eV": {"HSE06": 1.1, "DD-r²SCAN": 1.08, "r²SCAN": 0.77}, "gap_under_pressure_meV_per_GPa": {"HSE06": -17.6, "DD-r²SCAN": -16.5, "r²SCAN": -17.5, "G₀W₀": -11.4}, "dipole_to_add_per_unit_charge_for_the_conduction_band_in_HSE06_eV": [-1.5, -1.5, -1.5, 0.0, 0.0, 0.0]}, "states": [{"charge": 0, "net_spin_μB": 2, "structure_in_HSE06": {"point_group_within_0.04_Å": "3m", "in_words": "One Hg has 4 Ge at 2.50 to 2.61 Å, and lies on a site of Si, which in the perfect crystal has 4 neighbours at a mean 2.40 Å. The largest moments, in μB, are 0.28 on Hg, 0.22 on Ge, 0.22 on Ge and 0.22 on Ge.", "nearest_atoms_Å": ["Hg 0.00 0.00 0.00", "Ge 1.44 1.44 1.45", "Ge 1.39 -1.56 -1.55", "Ge -1.56 1.39 -1.55", "Ge -1.56 -1.56 1.40"]}, "Bader_charges_and_volumes_in_HSE06": "Hg -0.29 e and 28.0 Å³; the perfect host's Ge -0.29 e and 23.2 Å³; the perfect host's Si +0.29 e and 19.6 Å³", "elastic_dipole_eV": {"r²SCAN": [0.0, 0.0]}, "relaxation_volume_Å3": {"HSE06": 11.3, "DD-r²SCAN": 11.0, "r²SCAN": 11.0}, "slopes_of_the_formation_energy": {"meV_per_%_of_biaxial_strain": {"(0 0 1), (1 0 0)": {"HSE06": -78, "DD-r²SCAN": -77, "r²SCAN": -59}, "(0 1 0)": {"HSE06": -78, "DD-r²SCAN": -77, "r²SCAN": -108}}, "meV_per_%_of_strain_under_uniaxial_stress": {"[1 1 0], [0 1 1]": {"HSE06": -65, "DD-r²SCAN": -65, "r²SCAN": -28}, "[1 -1 0], [0 1 -1]": {"HSE06": -9, "DD-r²SCAN": -9, "r²SCAN": -28}, "[1 0 -1]": {"HSE06": -9, "DD-r²SCAN": -9, "r²SCAN": -11}, "[1 0 1]": {"HSE06": -65, "DD-r²SCAN": -65, "r²SCAN": -93}}}}, {"charge": -1, "net_spin_μB": 1, "structure_in_HSE06": {"point_group_within_0.04_Å": "3m", "in_words": "One Hg has 4 Ge at 2.51 to 2.64 Å, and lies on a site of Si, which in the perfect crystal has 4 neighbours at a mean 2.40 Å. The largest moments, in μB, are 0.27 on Ge and 0.14 on Hg.", "nearest_atoms_Å": ["Hg 0.00 0.00 0.00", "Ge 1.39 -1.39 -1.56", "Ge -1.56 -1.39 1.39", "Ge 1.39 1.56 1.39", "Ge -1.53 1.53 -1.53"]}, "Bader_charges_and_volumes_in_HSE06": "Hg -0.32 e and 27.6 Å³", "relaxation_volume_Å3": {"HSE06": 11.1, "DD-r²SCAN": 10.8, "r²SCAN": 10.8}, "relaxation_volume_with_the_Fermi_level_at_the_conduction_band_Å3": {"HSE06": 13.9, "DD-r²SCAN": 13.5, "r²SCAN": 13.7}, "slopes_of_the_formation_energy": {"meV_per_%_of_biaxial_strain": {"(0 0 1), (0 1 0), (1 0 0)": {"HSE06": -76, "DD-r²SCAN": -76, "r²SCAN": -74}}, "meV_per_%_of_strain_under_uniaxial_stress": {"[1 1 0], [1 0 -1], [0 1 1]": {"HSE06": -64, "DD-r²SCAN": -64, "r²SCAN": -63}, "[1 -1 0], [0 1 -1], [1 0 1]": {"HSE06": -10, "DD-r²SCAN": -9, "r²SCAN": -9}}}}, {"charge": -2, "net_spin_μB": 0, "structure_in_HSE06": {"point_group_within_0.04_Å": "-43m", "in_words": "One Hg has 4 Ge at 2.51 Å, and lies on a site of Si, which in the perfect crystal has 4 neighbours at a mean 2.40 Å.", "nearest_atoms_Å": ["Hg 0.00 0.00 0.00", "Ge 1.45 -1.45 -1.45", "Ge -1.45 1.45 -1.45", "Ge -1.45 -1.45 1.45", "Ge 1.45 1.45 1.45"]}, "Bader_charges_and_volumes_in_HSE06": "Hg -0.34 e and 27.2 Å³", "elastic_dipole_eV": {"HSE06": [6.2, 6.2, 6.2, 0.0, 0.0, 0.0], "DD-r²SCAN": [6.1, 6.1, 6.1, 0.0, 0.0, 0.0], "r²SCAN": [0.0, 0.0, 0.0]}, "relaxation_volume_Å3": {"HSE06": 11.6, "DD-r²SCAN": 11.3, "r²SCAN": 11.3}, "relaxation_volume_with_the_Fermi_level_at_the_conduction_band_Å3": {"HSE06": 17.2, "DD-r²SCAN": 16.6, "r²SCAN": 16.9}, "slopes_of_the_formation_energy": {"meV_per_%_of_biaxial_strain": {"(0 0 1), (0 1 0), (1 0 0)": {"HSE06": -80, "DD-r²SCAN": -79, "r²SCAN": -77}}, "meV_per_%_of_strain_under_uniaxial_stress": {"[1 1 0], [1 -1 0], [1 0 -1], [0 1 1], [0 1 -1], [1 0 1]": {"HSE06": -38, "DD-r²SCAN": -38, "r²SCAN": -37}}}}], "levels": [{"transition": "(0/-1)", "above_the_valence_band_eV": {"HSE06": 0.35, "DD-r²SCAN": 0.34, "r²SCAN": 0.22}, "growth_of_its_distance_from_the_valence_band_meV_per_GPa": {"HSE06": -1, "DD-r²SCAN": -1, "r²SCAN": -1}, "growth_of_its_distance_from_the_conduction_band_meV_per_GPa": {"HSE06": -16, "DD-r²SCAN": -16, "r²SCAN": -16}}, {"transition": "(-1/-2)", "above_the_valence_band_eV": {"HSE06": 0.63, "DD-r²SCAN": 0.63, "r²SCAN": 0.48}, "growth_of_its_distance_from_the_valence_band_meV_per_GPa": {"HSE06": 3, "DD-r²SCAN": 3, "r²SCAN": 3}, "growth_of_its_distance_from_the_conduction_band_meV_per_GPa": {"HSE06": -20, "DD-r²SCAN": -19, "r²SCAN": -20}}], "agreement_of_the_methods": "Each of the defect's volumes and slopes has 3 methods. Of the 18 that aren't close to zero, they agree on every sign, and their range is a median 4% of the largest size. With r²SCAN in a supercell of 512 sites with its own shape and k-point, the relaxation volume of the charge 0 is 10.7 Å³ against 11.0, which differs by 1% of the host's volume per atom. Its dipole's components change by up to 2.8 eV and its principal values by 1.0, of at most 10.7, so its shape and the slopes that follow from it aren't settled. With r²SCAN in a supercell of 512 sites with its own shape and k-point, the relaxation volume of the charge -1 is 10.7 Å³ against 10.8, which differs by 1% of the host's volume per atom. Its dipole's components change by up to 1.3 eV and its principal values by 0.2, of at most 8.3. With r²SCAN in a supercell of 512 sites with its own shape and k-point, the relaxation volume of the charge -2 is 11.3 Å³ against 11.3, which differs by 0% of the host's volume per atom. Its dipole's components change by up to 0.0 eV and its principal values by 0.0, of at most 6.0.", "series_in_HSE06": {"hydrostatic_pressure": {"volume_change_%": [-1.5, 0.0, 1.5], "pressure_GPa": [1.32, 0.0, -1.23], "band_gap_eV": [1.074, 1.096, 1.118], "charge_0": {"change_in_formation_energy_meV": [91, 0, -90], "mean_distance_from_Hg_to_its_4_nearest_Ge_Å": [2.563, 2.576, 2.589]}, "charge_-1": {"change_in_formation_energy_meV": [89, 0, -89], "mean_distance_from_Hg_to_its_4_nearest_Ge_Å": [2.534, 2.546, 2.558]}, "charge_-2": {"change_in_formation_energy_meV": [93, 0, -93], "mean_distance_from_Hg_to_its_4_nearest_Ge_Å": [2.502, 2.512, 2.523]}, "(0/-1)_above_the_valence_band_eV": [0.344, 0.346, 0.347], "(-1/-2)_above_the_valence_band_eV": [0.636, 0.632, 0.628]}, "biaxial_strain_on_(0 0 1)_unless_another_is_named": {"strain_%": [-2.0, -1.0, 0.0, 1.0, 2.0], "stress_GPa": [-3.53, -1.71, 0.0, 1.6, 3.09], "volume_change_per_unit_strain": 1.29, "band_gap_eV": [0.855, 0.977, 1.096, 0.923, 0.755], "rise_of_the_valence_top_beyond_its_mean_slope_meV": [99, 47, 0, 88, 174], "what_spin–orbit_coupling_would_add_to_that_rise_meV": [1, 0, 0, -29, -40], "charge_0": {"change_in_formation_energy_meV": [7, 27, 0, -116, -237], "mean_distance_from_Hg_to_its_4_nearest_Ge_Å": [2.546, 2.558, 2.576, 2.589, 2.6]}, "charge_-1": {"change_in_formation_energy_meV": [-26, 2, 0, -196, -424], "mean_distance_from_Hg_to_its_4_nearest_Ge_Å": [2.521, 2.531, 2.546, 2.547, 2.556]}, "charge_-2": {"change_in_formation_energy_meV": [-49, -18, 0, -259, -518], "mean_distance_from_Hg_to_its_4_nearest_Ge_Å": [2.496, 2.504, 2.512, 2.522, 2.531]}, "(0/-1)_above_the_valence_band_eV": [0.313, 0.321, 0.346, 0.266, 0.159], "(-1/-2)_above_the_valence_band_eV": [0.608, 0.613, 0.632, 0.569, 0.538]}, "uniaxial_stress_along_[1 1 0]_unless_another_is_named": {"strain_%": [-1.0, 0.0, 1.0], "stress_GPa": [-1.62, 0.0, 1.55], "volume_change_per_unit_strain": 0.62, "band_gap_eV": [0.991, 1.096, 1.006], "rise_of_the_valence_top_beyond_its_mean_slope_meV": [71, 0, 42], "what_spin–orbit_coupling_would_add_to_that_rise_meV": [-24, 0, -8], "charge_0": {"direction": ["[1 -1 0]", null, "[1 1 0]"], "change_in_formation_energy_meV": [4, 0, -94], "mean_distance_from_Hg_to_its_4_nearest_Ge_Å": [2.57, 2.576, 2.582]}, "charge_-1": {"direction": ["[1 -1 0]", null, "[1 1 0]"], "change_in_formation_energy_meV": [-85, 0, -106], "mean_distance_from_Hg_to_its_4_nearest_Ge_Å": [2.536, 2.546, 2.55]}, "charge_-2": {"change_in_formation_energy_meV": [-105, 0, -123], "mean_distance_from_Hg_to_its_4_nearest_Ge_Å": [2.508, 2.512, 2.517]}, "(0/-1)_above_the_valence_band_eV": [0.256, 0.346, 0.334], "(-1/-2)_above_the_valence_band_eV": [0.611, 0.632, 0.614]}}, "run_times": ["r²SCAN relaxation and search for lower states of the perfect supercell, in the DFT code, 2 runs (256 to 512 atoms): 131 to 1,737 s each on 32 vCPUs (AMD EPYC, AMD EPYC 9755).", "r²SCAN relaxation, in the DFT code, 2 runs (256 atoms): 280 to 952 s each on 16 vCPUs (AMD EPYC, Intel Xeon).", "HSE06 relaxation and search for lower states of the perfect supercell, in the DFT code (256 atoms): 55 s on one H200.", "HSE06 relaxation, in the DFT code, 2 runs (256 atoms): 21 to 35 s each on one H100.", "HSE06 relaxation and search for lower states, in the DFT code, 4 runs (256 atoms): 76 to 98 s each on one H100.", "HSE06 relaxations and searches for lower states under strain of the perfect supercell, in the DFT code, 4 runs (256 atoms): 92 to 180 s each on one H200.", "HSE06 relaxations and searches for lower states under strain, in the DFT code, 3 runs (256 atoms): 438 to 560 s each on one H100.", "DD-r²SCAN relaxation and search for lower states of the perfect supercell, in the DFT code (256 atoms): 74 s on one H200.", "DD-r²SCAN relaxation and search for lower states, in the DFT code, 3 runs (256 atoms): 79 to 131 s each on one H100.", "r²SCAN relaxation and search for lower states, in the DFT code, 6 runs (256 to 512 atoms): 201 to 2,178 s each on 32 vCPUs (AMD EPYC, Intel Xeon)."]}